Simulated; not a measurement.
{"property": "the binding of an adsorbed atom to a step, and its effect on the step's energy", "crystal": "TiN, in the rock salt structure", "terrace": "(100)", "step": "the step along [010]", "guest": "Cu", "series": ["Adsorbed atoms at the step along [010] on TiN(100), by the guest", "Cu adsorbed at steps, by the surface and its step"], "method": "Plane-wave PAW DFT in VASP 6.6.1, in r²SCAN+rVV10, PBEsol and RPBE, with the datasets N, Ti_pv and Cu (made for PBE), a cutoff of 500 eV and 0.3 eV of first-order Methfessel–Paxton smearing, from which the energies are extrapolated to none. In rVV10, b is 11.95. PBEsol relaxed the atoms, keeping their symmetry, until no force passed 0.020 eV/Å, with rough real-space projectors and 12 k-points in the whole zone. Each method's energy is a single point on that structure, stretched to the method's own bulk lattice, on 20 k-points in PBEsol and as dense a mesh in the others. The runs have no spin. There is no spin–orbit, zero-point or thermal term. No reconstruction was tried, though some real faces and edges have one. The slab is a (501) vicinal face of 100 atoms, about 5 layers thick with its lowest 48 atoms held, whose terraces are 10.5 Å wide. It has one guest in each 8.4 Å along the steps. All sites share that cell and k-mesh, and the single points have a dipole correction.", "definitions": "The guest was relaxed from 5 hollow, bridge and top sites in the terrace's middle, and from 13 at the step: the hollows beside its edge or its foot, which is the lower terrace's first bare row, and the edge's bridges and tops, with the bridges between edge and foot. Hollows include the threefold ones beside each N atom. Of those starts, 7 were stopped after at most 15 steps, while still moving and over 0.5 eV above the lowest at the same place. Starts that ended alike are listed once, and one that slid to a repeat of a terrace's site nearer to a step is left out, though it can lie lower. Up to four sites at each place, within 0.15 eV of its lowest, then had each method's single point. No vibrations were calculated, so some sites may be saddles. Sites under the surface, at kinks or in place of a host's atom weren't tried, and may lie lower. The binding is the lowest energy in the terrace's middle less the lowest at the step, so a positive one means that the guest gathers at steps. The ratio of occupancies is the Boltzmann factor of that alone, for dilute guests in equilibrium. The change in the step's energy is for moving one guest from the terraces to each 8.4 Å of step. Distances are PBEsol's, with the edge and the terrace's plane taken at the unrelaxed sites, and neighbours' coordinates are along the step, across it towards the lower terrace, and up from the terrace. A change in the work function is from the clean slab's, is converged only to about 0.04 eV, and is left out where a run's density hadn't settled enough for that.", "known_errors": "This method missed our check against 30 observations of whether a guest gathers at steps, which asked it to beat always guessing steps. The sign of r²SCAN+rVV10's binding was right in 27 of the 29 that it was run on, and PBEsol's and RPBE's in 28 of 30, exactly as many as by that guess. Every wrong sign was that of a binding within about 0.06 eV of zero, and r²SCAN+rVV10's for Fe in Pt compared unlike magnetic states. The test is weak: only two of the observed guests stay on terraces, several were seen as rows and not as single atoms, and it doesn't test the binding's size. Those counts are for our usual k-mesh. On a denser one, r²SCAN+rVV10's binding of S on Cu(100) goes from just under zero to 0.02 eV, which makes that sign wrong too. The cell's size is the largest numerical error that we found. In PBEsol tests of guests on Cu, Mo and Ru, terraces about 1.5 times as wide moved the binding by 0.01 to 0.12 eV, which is 5 to 40% of those over 0.1 eV. From five to seven layers, that of Cu in Mo ranged from 0.30 to 0.35 eV. From five to eight, that of In in Cu fell from 0.13 to 0.09 eV, though on a denser k-mesh only from 0.11 to 0.10. Denser meshes moved four guests' bindings by at most 0.02 eV (17%), but that of S on a thinner slab of Cu(100) from 0.03 to 0.06 eV. For 40 guests on Cu and Ag that we chose for their sensitivity to the mesh, one 1.4 times as dense each way as our usual one moved the bindings by a median of 0.03 eV and by at most 0.05 eV, and those over 0.1 eV by 4 to 30%. On Al, a mesh 1.7 times as dense each way as our usual one moved them by up to 0.05 eV, which took that of Ag from 0.25 to 0.20 eV (20%). Relaxing in each method moved those of In and O on Cu, which have no spin, by under 0.01 eV (5%). In r²SCAN+rVV10 it lowered that of Mo in Cu, whose moment differs between methods, by 0.03 eV (19%). Randomly moved starts found no lower site in four cases.", "binding_to_the_step_eV": {"r²SCAN+rVV10": 1.28, "PBEsol": 1.38, "RPBE": 0.81}, "check_of_the_k_mesh": "On the relaxations' mesh, which is about 1.5 times as coarse each way, PBEsol's binding changes by -9 meV (1%), and its energies relative to the terrace by up to 10 meV. The values' own mesh usually errs by much less.", "log10_of_the_ratio_of_the_best_step_site's_occupancy_to_the_best_terrace_site's": {"25 °C": {"r²SCAN+rVV10": 21.7, "PBEsol": 23.4, "RPBE": 13.7}, "200 °C": {"r²SCAN+rVV10": 13.7, "PBEsol": 14.7, "RPBE": 8.7}, "400 °C": {"r²SCAN+rVV10": 9.6, "PBEsol": 10.3, "RPBE": 6.1}}, "change_in_the_step's_energy_at_this_coverage_meV_per_ang": {"r²SCAN+rVV10": -152, "PBEsol": -164, "RPBE": -95}, "clean_step_energy_from_thicker_slabs_meV_per_ang": {"r²SCAN+rVV10": 243, "PBEsol": 236, "RPBE": 182}, "sites": [{"site": 1, "place": "on the terrace", "nearest_atoms": "1 N of the terrace at 2.00 Å and 2 Ti of the terrace at 2.64 to 2.70 Å", "above_the_terrace's_plane_ang": 1.93, "energy_relative_to_the_lowest_on_the_terrace_eV": {"r²SCAN+rVV10": 0.01, "PBEsol": 0.0, "RPBE": 0.12}, "change_in_the_work_function_eV": {"PBEsol": 0.63}, "neighbours_from_the_guest_ang": ["N -0.41 0.43 -1.91", "Ti -0.38 -1.68 -2.00", "Ti 1.75 0.40 -2.02", "N 1.74 -1.68 -1.91", "Ti -0.38 2.45 -2.07", "Ti -2.50 0.40 -2.06"]}, {"site": 2, "place": "on the terrace", "nearest_atoms": "1 N of the terrace at 1.97 Å and 3 Ti of the terrace at 2.59 to 2.98 Å", "above_the_terrace's_plane_ang": 1.93, "energy_relative_to_the_lowest_on_the_terrace_eV": {"r²SCAN+rVV10": 0.02, "PBEsol": 0.01, "RPBE": 0.14}, "change_in_the_work_function_eV": {"PBEsol": 0.64}}, {"site": 3, "place": "on the terrace", "nearest_atoms": "2 Ti of the terrace at 2.61 to 2.67 Å", "above_the_terrace's_plane_ang": 2.14, "energy_relative_to_the_lowest_on_the_terrace_eV": {"r²SCAN+rVV10": 0.0, "PBEsol": 0.03, "RPBE": 0.03}, "change_in_the_work_function_eV": {"PBEsol": 0.59}}, {"site": 4, "place": "on the terrace", "nearest_atoms": "1 Ti of the terrace at 2.44 Å", "above_the_terrace's_plane_ang": 2.44, "energy_relative_to_the_lowest_on_the_terrace_eV": {"r²SCAN+rVV10": 0.07, "PBEsol": 0.13, "RPBE": 0.0}, "change_in_the_work_function_eV": {"PBEsol": 0.64}}, {"site": 5, "place": "at the step", "beyond_the_edge_ang": 1.69, "above_the_edge_ang": -0.22, "energy_relative_to_the_lowest_on_the_terrace_eV": {"r²SCAN+rVV10": -1.28, "PBEsol": -1.38, "RPBE": -0.81}, "change_in_the_work_function_eV": {"PBEsol": 0.37}, "neighbours_from_the_guest_ang": ["N -0.01 -1.83 0.40", "N -0.01 0.48 -1.84", "Ti -0.01 -1.67 -1.89", "Ti 2.14 -1.92 0.14", "Ti -2.15 -1.92 0.14", "Ti 2.12 0.50 -1.95", "Ti -2.14 0.50 -1.95", "Ti -0.01 2.55 -1.99", "N 2.11 -1.68 -1.82", "N -2.12 -1.68 -1.82"]}, {"site": 6, "place": "at the step", "beyond_the_edge_ang": 1.69, "above_the_edge_ang": -0.23, "energy_relative_to_the_lowest_on_the_terrace_eV": {"r²SCAN+rVV10": -1.28, "PBEsol": -1.38, "RPBE": -0.81}, "change_in_the_work_function_eV": {"PBEsol": 0.37}}, {"site": 7, "place": "at the step", "nearest_atoms": "1 Ti of the edge at 2.54 Å and 1 Ti of the foot at 2.58 Å", "beyond_the_edge_ang": 2.3, "above_the_edge_ang": 0.47, "energy_above_this_place's_lowest_in_the_relaxations_eV": {"PBEsol": 0.6}}, {"site": 8, "place": "at the step", "nearest_atoms": "1 N of the terrace at 2.21 Å, 1 Ti of the edge at 2.64 Å and 1 Ti of the terrace at 2.66 Å", "beyond_the_edge_ang": -1.82, "above_the_edge_ang": 2.09, "energy_above_this_place's_lowest_in_the_relaxations_eV": {"PBEsol": 1.43}}], "clean_slab_in_PBEsol": {"work_function_eV": 2.97}, "bulk_lattices_ang": {"r²SCAN+rVV10": {"a": 4.235}, "PBEsol": {"a": 4.211}, "RPBE": {"a": 4.28}}, "run_times": ["r²SCAN+rVV10 fit of a bulk lattice, in VASP (2 atoms): 189 s on 16 vCPUs (AMD EPYC).", "PBEsol fit of a bulk lattice, in VASP (2 atoms): 48 s on 16 vCPUs (AMD EPYC).", "RPBE fit of a bulk lattice, in VASP (2 atoms): 60 s on 16 vCPUs (AMD EPYC).", "PBEsol relaxation of a slab, in VASP, 12 runs (50 to 101 atoms): 1,360 to 6,262 s each on 32 vCPUs (AMD EPYC, Intel Xeon).", "PBEsol relaxation of a slab, in VASP, which ended unfinished, 14 runs (101 atoms): 2,520 to 7,487 s each on 32 vCPUs (AMD EPYC, Intel Xeon).", "PBEsol single point of a slab, in VASP, 7 runs (100 to 101 atoms): 1,232 to 5,826 s each on 32 vCPUs (AMD EPYC).", "r²SCAN+rVV10 single point of a slab, in VASP, 6 runs (101 atoms): 1,678 to 4,587 s each on 32 vCPUs (AMD EPYC, Intel Xeon).", "RPBE single point of a slab, in VASP, 6 runs (101 atoms): 1,542 to 2,468 s each on 32 vCPUs (AMD EPYC, Intel Xeon)."]}